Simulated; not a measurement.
{"series": "Adsorption of compounds of C on bare α-Al₂O₃(0001)", "what_changes": "the ligands", "about": "These values are gathered from the members' own records, and the series may have further members that aren't given here. A pair of members is compared in the methods that have both. The methods disagree on it if two put it in opposite orders, each by more than any stated margin, and it's otherwise too close to tell if one is within that margin. Signs are counted likewise. A percentage is null where the mean size is within the margin. Agreement between methods doesn't show that they're right.", "quantities": [{"quantity": "adsorption energy, in eV", "methods_and_checks": ["Plane-wave PAW DFT, with one adsorbate in a periodic slab's cell. A learned potential proposed the poses, r²SCAN+rVV10 relaxed the best, and the other functionals took its lowest structure, which they relaxed again on metals and left as it was elsewhere, so another form may be lower in them. Each value is for the lowest structure found in which the adsorbate stays whole, counted from the clean slab and the free adsorbate, and is negative for binding. A member that reacted in every start, or in effect in its lowest structure, is missing. Reactions weren't searched for and no barrier was calculated, so a member with no remark on a lower product may be only metastable too. Members can also differ in their cell, as each one's coverage shows, and unlike surfaces in their slab's thickness and in how fully they're ended."], "members": [{"member": "CH4", "note": "0.7 per nm²; C partly bonded to the surface's Al at 2.38 Å", "r²SCAN+rVV10": -0.38, "rev-vdW-DF2": -0.29, "RPBE-D3": -0.26, "HSE06-D3": -0.4, "ωB97M-V": -0.37}, {"member": "CH3F", "note": "0.7 per nm²; F bonded to the surface's Al at 1.89 Å; its class is unchecked against measurements", "r²SCAN+rVV10": -1.08, "rev-vdW-DF2": -0.91, "RPBE-D3": -0.82, "HSE06-D3": -1.0, "ωB97M-V": -1.06}, {"member": "CH2F2", "note": "0.7 per nm²; F bonded to the surface's Al at 1.91 Å; its class is unchecked against measurements", "r²SCAN+rVV10": -0.95, "rev-vdW-DF2": -0.79, "RPBE-D3": -0.73, "HSE06-D3": -0.87, "ωB97M-V": -0.93}, {"member": "CHF3", "note": "0.7 per nm²; F bonded to the surface's Al at 1.94 Å; its class is unchecked against measurements", "r²SCAN+rVV10": -0.84, "rev-vdW-DF2": -0.69, "RPBE-D3": -0.61, "HSE06-D3": -0.73, "ωB97M-V": -0.81}, {"member": "CF4", "note": "0.7 per nm²; F bonded to the surface's Al at 2.05 Å; its class is unchecked against measurements", "r²SCAN+rVV10": -0.45, "rev-vdW-DF2": -0.31, "RPBE-D3": -0.21, "HSE06-D3": -0.34, "ωB97M-V": -0.42}], "agreement": {"margin": 0.05, "all methods": {"on_each_member's_sign": {"agree": 5, "disagree": 0}, "on_each_pair's_order": {"agree": 9, "disagree": 1}}, "rev-vdW-DF2 against r²SCAN+rVV10": {"on_each_member's_sign": {"agree": 5, "disagree": 0}, "on_each_pair's_order": {"agree": 9, "disagree": 0, "too_close_to_tell": 1}, "mean_difference": 0.142, "mean_absolute_difference_as_percent_of_the_mean_size": 19.2, "mean_absolute_difference_in_changes_between_members_as_percent_of_their_mean_size": 9.5}, "RPBE-D3 against r²SCAN+rVV10": {"on_each_member's_sign": {"agree": 5, "disagree": 0}, "on_each_pair's_order": {"agree": 9, "disagree": 0, "too_close_to_tell": 1}, "mean_difference": 0.214, "mean_absolute_difference_as_percent_of_the_mean_size": 28.9, "mean_absolute_difference_in_changes_between_members_as_percent_of_their_mean_size": 15.8}, "HSE06-D3 against r²SCAN+rVV10": {"on_each_member's_sign": {"agree": 5, "disagree": 0}, "on_each_pair's_order": {"agree": 9, "disagree": 1}, "mean_difference": 0.072, "mean_absolute_difference_as_percent_of_the_mean_size": 10.8, "mean_absolute_difference_in_changes_between_members_as_percent_of_their_mean_size": 15.3}, "ωB97M-V against r²SCAN+rVV10": {"on_each_member's_sign": {"agree": 5, "disagree": 0}, "on_each_pair's_order": {"agree": 9, "disagree": 0, "too_close_to_tell": 1}, "mean_difference": 0.022, "mean_absolute_difference_as_percent_of_the_mean_size": 3.0, "mean_absolute_difference_in_changes_between_members_as_percent_of_their_mean_size": 2.6}}}]}